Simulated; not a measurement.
{"formula": "Sr2P2TeO9", "space_group": "P-1", "property": "orbital make-up of the electronic states", "method": {"name": "r²SCAN, with Löwdin's projections of the states", "program": "our DFT code", "known_error": "In our tests on 61 crystals, our DFT code and VASP agreed within 0.05 eV on a centre and 1 point on a share nine times in ten, but another choice of orbitals often changes a share by 10 to 60% of itself, and typically moves a centre by 0.1 eV, or by 0.3 for an early metal's d and 0.7 for a metal's p."}, "notes": ["Our DFT code projects the states on free atoms' orbitals, made orthogonal by Löwdin's method, and our own script averages over energy, so counts and shares are approximate.", "A shell's centre is the mean energy of the middle 80% of its filled states, over all its element's atoms, and its marks are the means around their 10% and 90% points. Its count includes its share of the bonds, so a formally empty shell has one too.", "What a shell has below the lowest energy that is counted, as in the 2s bands of N, O and F, is left out, so its count can be short.", "Energies are from the valence-band top, and states are counted down to −12 eV, or −17 for Te 5s. A shell may have gaps between its marks, so its centre is a mean and needn't be a level. Weight in a distant band can pull a mark far out, and the centre too.", "The shares of the highest filled and the lowest empty state are means over any states that are degenerate with them. Those within 0.3 eV can differ, since a flatter band nearby can outweigh that state.", "The rest of the states lies in shells that aren't named, such as most elements' outer s, or in no orbital, as between the atoms. Most metals' empty p shells aren't projected on, so their neighbours' counts and shares take in part of that weight.", "The empty d shell of Sr is projected on for the shares, and not for the counts.", "The d shell of Sr is wide enough to take in part of the neighbours' states, so its weight in the filled states can be too high.", "These states are calculated without spin–orbit coupling, which would split Te 5p.", "The remaining notes are on the crystal's structure and ground state.", "The gap in r²SCAN is typically 20 to 30% too narrow, by our tests."], "values": {"filled_shells": {"P 3p": {"electrons_per_atom": 1.1, "centre_eV": -4.82, "lower_mark_eV": -6.7, "upper_mark_eV": -2.7}, "Te 5s": {"electrons_per_atom": 1.5, "centre_eV": -8.46, "lower_mark_eV": -11.9, "upper_mark_eV": -0.6}, "Te 5p": {"electrons_per_atom": 1.8, "centre_eV": -4.83, "lower_mark_eV": -8.2, "upper_mark_eV": -0.8}, "O 2p": {"electrons_per_atom": 5.1, "centre_eV": -2.71, "lower_mark_eV": -6.2, "upper_mark_eV": -0.6}}, "shares_within_0.3_eV_of_the_valence_band_top_percent": {"O 2p": 91, "Te 5p": 3, "Te 5s": 3, "Sr 4d": 2, "the rest": 2}, "shares_within_0.3_eV_of_the_conduction_band_bottom_percent": {"Te 5p": 47, "O 2p": 22, "Te 5s": 8, "Sr 4d": 5, "P 3p": 2, "the rest": 15}, "shares_of_the_highest_filled_state_percent": {"O 2p": 93, "Te 5s": 3, "Te 5p": 1, "Sr 4d": 1, "the rest": 1}, "shares_of_the_lowest_empty_state_percent": {"Te 5p": 46, "O 2p": 21, "Te 5s": 9, "Sr 4d": 6, "P 3p": 3, "the rest": 14}}, "structure": {"cell": {"a": 6.703, "b": 7.269, "c": 8.617, "alpha": 77.71, "beta": 78.83, "gamma": 72.8}, "sites": [["Sr", "2i", 0.1, 0.3766, 0.2433], ["Sr", "2i", 0.3723, 0.8016, 0.4228], ["P", "2i", 0.1327, 0.1309, 0.6383], ["P", "2i", 0.3757, 0.518, 0.8161], ["Te", "2i", 0.344, 0.8959, 0.9576], ["O", "2i", 0.0554, 0.6906, 0.356], ["O", "2i", 0.0667, 0.9406, 0.6711], ["O", "2i", 0.1871, 0.54, 0.9447], ["O", "2i", 0.2816, 0.149, 0.4785], ["O", "2i", 0.2793, 0.1216, 0.7678], ["O", "2i", 0.3243, 0.5267, 0.6496], ["O", "2i", 0.3692, 0.0807, 0.1028], ["O", "2i", 0.4502, 0.6754, 0.15], ["O", "2i", 0.4842, 0.686, 0.8078]], "relaxed_in": "r²SCAN", "starting_structure": "a guess, made by putting other elements into another crystal's structure, and relaxing or resizing it with learned potentials"}, "ground_state": {"method": "r²SCAN", "program": "our DFT code", "energy_above_hull_meV_per_atom": 0, "magnetic_order": "none"}, "run_times": {"this_property": ["Our DFT code, r²SCAN single point with density of states, 2 runs (28 atoms, 48 k-points, 504-point k-mesh for the density of states): 82 to 88 s each on 16 vCPUs (AMD EPYC).", "Of these, the runs added for the analysis of the shells (methods run: r²SCAN) used 23 vCPU-minutes.", "Of these, the runs added for the analysis of the band edges (methods run: r²SCAN) used 22 vCPU-minutes.", "A calculation may also rest on runs that weren't added for it."]}}